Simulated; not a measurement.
{"property": "binding of a point defect to a dislocation", "host": "Al", "host_structure": "fcc", "dislocation": "1/2⟨110⟩ edge dislocation", "burgers_vector": "1/2⟨110⟩, 2.84 Å long", "line": "⟨112⟩", "glide_plane": "{111}", "defect": "interstitial Al", "series": ["Interstitials at the 1/2⟨110⟩ edge dislocation in Al, by defect", "Interstitial Al at the dislocations of Al, by dislocation", "Interstitial Al at the 1/2⟨110⟩ edge dislocation in fcc elements, by host"], "definition": "The defect's energy in the perfect crystal less that at its best place found at the core, each over the same cell without it, so that a positive value means attraction. The defect is defined by the atoms added and removed, and may take any shape.", "cell": "A periodic cell of 744 atoms, 9.8 Å long along the line, has two straight dislocations of opposite sign. Each lies 25 Å from the nearest other, and the cell was strained to cancel its mean normal stresses across the line, which leaves shear stresses of up to 0.4 GPa. Like dislocations repeat every 44 Å on a glide plane, which makes a split or spread core narrower than a lone one. One dislocation takes the defect.", "method": "Plane-wave PAW DFT in our DFT code, at 0 K, with no vibrations or spin–orbit coupling. Every run has a cutoff of 330 eV (the middle of its fade, and below the program's default for many elements) and Gaussian smearing of 0.25 eV. PBEsol relaxed the structures, at its own lattice. The values in r²SCAN and RPBE are single points on those, scaled to each one's own volume. Each supercell's energy follows our DFT code's search for lower electronic states, magnetic ones included. The reference is a perfect supercell of 288 atoms with the same length along the line. Forces are under 0.02 eV/Å, with the atoms over 11 Å across the line from the defect held, on a 1×1×2 k-mesh that is shifted by a quarter step. Half-shifted meshes of 2×2×7 and 3×3×7 in the two cells, run from the same moments with no new search, change PBEsol's binding by +0.03 eV, which is added to each method's value. They also decide between places within 0.08 eV.", "search": "At the core the learned potential PET-MAD made 80 relaxations, from unlike hollows and other places and from random leaps. DFT relaxed 3 structures: the lowest of those. The perfect crystal was searched likewise, with 3 in DFT.", "known_errors": "This kind of calculation narrowly missed its check against measurements. r²SCAN gave 9 of 13 bindings within a factor of 1.5 (median error 18%), while H in Al, N in Fe, O in Ta and Ag in Al were 36 to 70% too weak. Differences between like cases had 13 of 16 signs right, but a median error of 53%, where 50% was allowed. That covers only the hosts Al, Fe, Ni, Cu, Ag, Ta and W. In a test with embedded-atom potentials, this cell bound a vacancy 16% more strongly in Al and 26% more strongly in Cu than a cell over twice as wide. In 5 DFT repeats, a line at least half as long again changed the binding by 0.015 eV (3%) on average. In 11 random cases, a search twice as wide and from another seed changed none by over 0.03 eV (3%). On nine bindings in Al, Cu, Mo and W, eight of them in smaller cells, r²SCAN in VASP differed by 0.012 eV (2%) on average, and by at most 0.035 eV (9%). On 27 in Al, Nb and Ta it differed by 0.029 eV (4%) on average, and most for Fe, whose moments differed too: by 0.12 eV (14%) in Ta, and by 0.23 eV in Nb, where our DFT code found no binding. In 58 tests of r²SCAN, PBEsol and RPBE on small cells, these settings gave forces within 0.5% of those at 600 eV with the default cores.", "doubts": ["Some of these results are doubtful; see the notes after them."], "binding_energy_eV": {"PBEsol": 2.17, "r²SCAN": 2.66, "RPBE": 2.08}, "agreement": "All find attraction. They span 0.58 eV, or 25% of their mean size.", "by_place": {"about": "PBEsol's binding at each unlike place that it relaxed, on the relaxations' mesh, plus the finer meshes' change of the best place's binding. So the other rows can be 0.1 eV off.", "columns": ["x from the core's middle (Å)", "y", "the clean site's volume (% over the crystal's)", "nearest atoms", "binding (eV)"], "rows": [[0.0, 1.2, 4.2, "8 Al at 0.69–2.97 Å from the defect's middle", 2.17], [0.0, 1.2, 4.2, "a central Al with 9 Al at 2.53–2.98 Å", 2.17]]}, "structures_in_PBEsol": {"about": "Of the main states. Atoms are given in Å from the middle of the defect, with z along the line, and at the core y normal to {111}. The crystal's nearest neighbours are 2.84 Å apart. An interstitial's clean site is the six nearest atoms of the clean cell.", "clean_core": {"atoms_unlike_the_crystal's_by_common_neighbour_analysis_in_4.92_ang_of_line": {"hcp": 7, "other": 8}}, "at_the_core": {"ang_from_the_core's_middle": 1.2, "side": "away from the extra half-plane (stretched)", "clean_site's_Voronoi_volume_percent_over_the_crystal's": 4.2, "nearest_atoms": "8 Al at 0.69–2.97 Å from the defect's middle", "host_atoms_that_moved_over_0.3_bonds": 1, "moment_added_to_the_cell_muB": 0.0, "atoms": ["Al -0.69 -0.01 0.04", "Al 1.84 0.00 0.03", "Al 0.58 -2.26 -0.97", "Al 0.62 2.09 -1.60", "Al -0.95 2.46 0.96", "Al -0.75 -2.31 1.54", "Al -1.51 0.14 -2.54", "Al -0.91 0.16 2.82", "Al -2.08 -2.24 -0.94", "Al -3.25 0.15 -0.06", "Al 1.92 -2.30 1.54", "Al 2.26 2.46 0.93", "Al 2.21 0.17 2.79", "Al 2.73 0.15 -2.52", "Al -2.54 2.47 -1.56", "Al 3.25 -2.22 -0.93", "Al -0.73 -2.27 -3.44", "Al 0.66 2.40 3.40"]}, "in_the_perfect_crystal": {"nearest_atoms": "11 Al at 1.19–3.18 Å from the defect's middle", "host_atoms_that_moved_over_0.3_bonds": 1, "moment_added_to_the_cell_muB": 0.0, "atoms": ["Al 0.82 0.70 -0.49", "Al -0.83 -0.71 0.49", "Al 1.35 0.00 2.32", "Al -1.36 -0.01 -2.31", "Al 1.36 -2.23 -0.77", "Al -1.37 2.22 0.78", "Al 3.16 -0.09 0.03", "Al 1.57 -0.09 -2.75", "Al -3.17 0.08 -0.03", "Al 1.53 2.60 0.99", "Al -1.58 0.09 2.75", "Al -0.12 2.60 -1.83", "Al -1.54 -2.61 -0.99", "Al 0.11 -2.61 1.83", "Al 2.82 2.31 -1.63", "Al -2.83 -2.31 1.63", "Al -0.01 2.34 3.28", "Al 0.00 -2.35 -3.28", "Al 2.87 -2.35 1.65", "Al -2.88 2.34 -1.64"]}}, "notes_on_the_results": {"doubts": ["A self-interstitial's strain reaches much farther than those of the solutes on which the cells were tested. A dislocation with an edge component can absorb it as a step of climb, so the value is for one in each cell's length of line."]}, "run_times": ["PBEsol relaxation of the host alone in the dipole's cell, with a search for lower electronic states, in our DFT code (744 atoms): 41 s on one H100.", "a search of a defect's sites and shapes, with the learned potential PET-MAD, 2 runs (288 to 744 atoms): 1,478 to 1,954 s each on 16 vCPUs (Intel Xeon).", "PBEsol relaxation of the defect in the dipole's cell, with a search for lower electronic states, in our DFT code, 3 runs (745 atoms): 42 to 45 s each on one H100.", "PBEsol single point of the host alone in the dipole's cell, on a finer mesh, in our DFT code (744 atoms): 31 s on one H100.", "PBEsol single point of the defect in the dipole's cell, on a finer mesh, in our DFT code, 2 runs (745 atoms): 30 to 33 s each on one H100.", "r²SCAN single point of the defect in the dipole's cell, with a search for lower electronic states, in our DFT code (745 atoms): 44 s on one H100.", "r²SCAN single point of the host alone in the dipole's cell, with a search for lower electronic states, in our DFT code (744 atoms): 47 s on one H100.", "RPBE single point of the defect in the dipole's cell, with a search for lower electronic states, in our DFT code (745 atoms): 34 s on one H100.", "RPBE single point of the host alone in the dipole's cell, with a search for lower electronic states, in our DFT code (744 atoms): 30 s on one H200.", "PBEsol relaxation of the host alone in the perfect supercell, with a search for lower electronic states, in our DFT code (288 atoms): 209 s on 8 vCPUs (AMD EPYC).", "PBEsol relaxation of the defect in the perfect supercell, with a search for lower electronic states, in our DFT code, 3 runs (289 atoms): 12 s each on one H100.", "PBEsol single point of the host alone in the perfect supercell, on a finer mesh, in our DFT code (288 atoms): 161 s on 32 vCPUs (AMD EPYC).", "PBEsol single point of the defect in the perfect supercell, on a finer mesh, in our DFT code (289 atoms): 13 s on one H100.", "r²SCAN single point of the defect in the perfect supercell, with a search for lower electronic states, in our DFT code (289 atoms): 12 s on one H100.", "r²SCAN single point of the host alone in the perfect supercell, with a search for lower electronic states, in our DFT code (288 atoms): 309 s on 8 vCPUs (AMD EPYC).", "RPBE single point of the defect in the perfect supercell, with a search for lower electronic states, in our DFT code (289 atoms): 10 s on one H100.", "RPBE single point of the host alone in the perfect supercell, with a search for lower electronic states, in our DFT code (288 atoms): 231 s on 8 vCPUs (AMD EPYC)."]}